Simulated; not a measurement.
{"material": "P4/nmm CaHCl(001) on C2/c SrAl₄O₇(110)", "family": "junctions of semiconductors and insulators", "design": {"substrate": "SrAl4O7", "film": "CaHCl", "fit": 1}, "method": "One abrupt interface between two stoichiometric slabs in vacuum, at 0 K, with the film strained to the substrate. Indices are on the axes of each space group's standard setting. Each crystal was relaxed beforehand in r²SCAN+rVV10 in VASP. The learned potential PET-MAD ranked its faces and endings, and with D3 chose the arrangement, and but for magnetic metals and some other magnets set the film's thinning and inner displacements and each slab's far face, which DFT holds as they are. r²SCAN+rVV10 in our DFT code (PAW, 480 eV, dipole correction) relaxed up to 6 Å on each side of the interface, and the same atoms of each slab alone, for up to three pairs of endings. The values are those of the pair with the highest work of separation less the cost of its two cuts, which is the potential's less what the bare slabs gain in DFT. Band edges are those of the unstrained bulk crystals in HSE06, plus any spin–orbit shift from r²SCAN in VASP, lined up by the atoms' potentials in each slab's middle, and followed to the interface along any field there.", "check_against_measurements": {"summary": "The valence offsets were compared with published measurements on 103 pairs, whatever face was measured, and the conduction offsets on 40, many of them derived from measured gaps. They were 0.91 and 0.93 eV off (root mean square). Half of the valence offsets were within 0.38 eV, but 19 missed by over 1 eV, and the worst by 3.9 eV. Sorted afterwards, those with a face that is said to be made neutral by a partly filled plane, or with a warning of a field, did no better than predicting no change, and those with a gap of over 6 eV were about 1.2 eV off. The work and the dipole are unchecked. About a fifth of the library was added after this comparison: most of its magnets, ordered alloys and semimetals, every crystal of over 24 atoms, and those with Pr, Nd or a noble gas.", "properties": {"valence offset": {"bar": "missed, with a mean error in a change of 0.92 eV, against a bar of 0.35 and 1.76 for predicting no change", "least_change_taken_as_resolved": "0.95 eV"}, "conduction offset": {"bar": "missed, with a mean error in a change of 0.70 eV, against a bar of 0.35 and 1.42 for predicting no change", "least_change_taken_as_resolved": "0.95 eV"}}}, "warnings": ["Nothing tests how far the two crystals would react in time, or whether this interface could be grown. Other faces, endings or oxygen contents can give very different values."], "substrate": {"formula": "SrAl4O7", "space_group": "C2/c", "lattice_lengths_A": [13.008, 9.011, 5.534], "face": "(110)", "cells_in_the_ending": 1, "outer_planes_before_relaxing": "AlO, O₂ at 0.5 Å, Sr at 0.8 Å, AlO at 1.3 Å", "on_the_relaxed_bare_face": "each element's outermost atom lies at a depth of 0.0 Å for O, 0.5 Å for Al and 0.8 Å for Sr", "hse06_gap_eV": 5.59, "r2scan_rvv10_gap_without_spin_orbit_coupling_eV": 4.42, "spin_orbit_coupling_included": true, "bare_ionisation_energy_eV": 6.87, "bare_electron_affinity_eV": 1.28}, "film": {"formula": "CaHCl", "space_group": "P4/nmm", "lattice_lengths_A": [3.808, 3.808, 6.808], "face": "(001)", "cells_in_the_ending": 1, "outer_planes_before_relaxing": "Cl, Ca at 1.1 Å, H₂ at 2.4 Å", "on_the_relaxed_bare_face": "each element's outermost atom lies at a depth of 0.0 Å for Cl, 1.2 Å for Ca and 2.5 Å for H", "note": "The lattice lengths are the unstrained crystal's, and the bare levels the strained film's.", "hse06_gap_eV": 4.92, "r2scan_rvv10_gap_without_spin_orbit_coupling_eV": 4.17, "spin_orbit_coupling_included": false, "bare_ionisation_energy_eV": 7.17, "bare_electron_affinity_eV": 2.25}, "fit": "6 cells of CaHCl(001) on 2 of SrAl₄O₇(110), with [1-20] along [1-12], in 85.3 Å² and 252 atoms; the film is strained by +1.2% and −3.1% in the plane and +1.6% along its normal", "values": {"valence_offset_eV": 0.62, "conduction_offset_eV": -0.05, "work_of_separation_J_per_m2": 0.67, "shortest_distance_across_A": 2.23, "interface_dipole_eV": 0.92, "alignment": "between types I and II, as the two conduction edges are nearly level"}, "standard_errors": {}, "definitions": {"valence_offset_eV": "The film's valence edge less the substrate's.", "conduction_offset_eV": "The film's conduction edge less the substrate's.", "work_of_separation_J_per_m2": "The energy to part the interface into two relaxed slabs, with the film still strained.", "shortest_distance_across_A": "The shortest distance between an atom of the substrate and one of the film.", "interface_dipole_eV": "How far joining raises the film's levels against the substrate's, from where a common vacuum level puts them."}, "search": ["the learned potential PET-MAD, with D3's dispersion, relaxed 32 placings, and has a work of separation of 0.76 J/m² for this one", "SrAl₄O₇ ends, before relaxing and in one cell of its face, in AlO, O₂ at 0.5 Å, Sr at 0.8 Å, AlO at 1.3 Å", "CaHCl ends, before relaxing and in one cell of its face, in Cl, Ca at 1.1 Å, H₂ at 2.4 Å"], "other_endings": [], "bonding": "shortest distance across 2.23 Å (Cl–Al, the film's atom first); contacts within 1.17 times their covalent radii and 0.7 Å of both atoms' shortest: Cl–Al 2.3 per nm² at 2.23–2.28 Å, Ca–O 2.3 per nm² at 2.41–2.72 Å, Cl–Sr 3.5 per nm² at 2.89–3.32 Å", "structure": {"cell_A": [[3.733, 7.704, 0.0], [-7.335, 7.704, 0.0], [0.0, 0.0, 56.0]], "symbols": "O Al O O Sr O Al Al O O Al O O Al O O Al Al O Sr O O Al O O Al O O Sr O Al Al O O Al O O Al O O Al Al O Sr O O Al O O Al O O Sr O Al Al O O Al O O Al O O Al Al O Sr O O Al O O Al O O Sr O Al Al O O Al O O Al O O Al Al O Sr O O Al O O Al O O Sr O Al Al O O Al O O Al O O Al Al O Sr O O Al O O Al O O Sr O Al Al O O Al O O Al O O Al Al O Sr O O Al O Cl Ca H H Ca Cl Cl Ca H H Ca Cl Cl Ca H H Ca Cl Cl Ca H H Ca Cl Cl Ca H H Ca Cl Cl Ca H H Ca Cl Cl Ca H H Ca Cl Cl Ca H H Ca Cl Cl Ca H H Ca Cl Cl Ca H H Ca Cl Cl Ca H H Ca Cl Cl Ca H H Ca Cl Cl Ca H H Ca Cl Cl Ca H H Ca Cl Cl Ca H H Ca Cl Cl Ca H H Ca Cl Cl Ca H H Ca Cl Cl Ca H H Ca Cl", "substrate_atoms": 144, "positions_from_the_learned_potential_A": [[-4.32, 13.74, 7.44], [-1.08, 5.31, 7.89], [-4.93, 9.68, 7.96], [0.19, 6.39, 8.1], [-6.88, 8.52, 8.21], [-2.83, 11.54, 8.77], [1.8, 6.12, 8.71], [-4.47, 10.73, 9.19], [1.73, 4.46, 9.46], [2.42, 7.38, 9.72], [0.19, 3.79, 10.12], [0.52, 2.11, 10.39], [-4.03, 10.1, 10.78], [-3.67, 8.4, 11.0], [-0.35, 4.8, 11.39], [-5.25, 7.73, 11.55], [-6.43, 9.02, 11.89], [0.19, 6.13, 12.35], [-2.49, 8.3, 12.36], [-4.02, 11.57, 12.83], [1.76, 5.87, 13.07], [-5.89, 9.94, 13.24], [2.96, 7.03, 13.62], [-1.0, 6.28, 13.63], [-0.67, 3.46, 14.8], [0.91, 2.7, 14.81], [2.42, 7.5, 15.2], [-5.24, 11.57, 15.37], [0.55, 5.87, 15.61], [-6.52, 9.14, 16.07], [-3.66, 11.32, 16.09], [-2.58, 8.42, 16.55], [-3.75, 9.73, 16.89], [-3.12, 12.67, 17.03], [-5.34, 9.05, 17.42], [0.55, 7.37, 17.69], [3.32, 7.64, 18.06], [-3.66, 13.66, 18.33], [-5.89, 10.04, 18.72], [2.08, 5.28, 18.86], [0.91, 6.58, 19.2], [-5.34, 11.39, 19.66], [-0.68, 5.87, 19.67], [-2.22, 9.14, 20.14], [-3.77, 11.14, 20.38], [1.45, 7.5, 20.55], [-0.78, 4.6, 20.93], [0.8, 3.84, 20.94], [-6.2, 8.73, 22.11], [-4.63, 7.97, 22.12], [-3.12, 12.77, 22.51], [-3.43, 9.14, 22.68], [-4.99, 11.14, 22.92], [0.84, 6.65, 23.31], [-0.06, 1.16, 23.37], [-0.76, 6.01, 23.8], [-3.76, 14.99, 24.21], [0.48, 2.52, 24.28], [1.98, 6.58, 24.69], [-4.92, 12.63, 25.03], [-0.38, 5.2, 25.28], [-0.1, 3.51, 25.53], [1.27, 7.62, 25.87], [-3.42, 10.59, 26.45], [-4.66, 11.94, 26.63], [-3.53, 8.99, 27.3], [1.09, 3.4, 26.85], [-0.74, 6.77, 27.13], [-0.13, 0.84, 27.26], [-4.37, 12.91, 28.01], [0.92, 2.02, 27.87], [-4.95, 9.0, 28.36], [-2.52, 6.04, 7.44], [-2.88, 13.02, 7.89], [0.61, 9.68, 7.96], [-5.34, 6.39, 8.1], [-1.35, 8.52, 8.21], [-1.03, 3.84, 8.77], [-3.74, 6.12, 8.71], [-2.67, 3.03, 9.19], [-3.8, 4.46, 9.46], [-3.11, 7.38, 9.72], [-1.61, 11.49, 10.12], [-1.28, 9.82, 10.39], [-2.23, 2.39, 10.78], [1.87, 8.4, 11.0], [-2.15, 12.51, 11.39], [0.28, 7.73, 11.55], [-0.9, 9.02, 11.89], [-5.34, 6.13, 12.35], [3.05, 8.3, 12.36], [-2.22, 3.87, 12.83], [-3.77, 5.87, 13.07], [-0.35, 9.94, 13.24], [-2.58, 7.03, 13.62], [-2.8, 13.98, 13.63], [-2.47, 11.16, 14.8], [-0.89, 10.41, 14.81], [-3.12, 7.5, 15.2], [-3.43, 3.87, 15.37], [-4.99, 5.87, 15.61], [-0.99, 9.14, 16.07], [-1.86, 3.62, 16.09], [2.96, 8.42, 16.55], [1.78, 9.73, 16.89], [-1.32, 4.96, 17.03], [0.19, 9.05, 17.42], [-4.99, 7.37, 17.69], [-2.22, 7.64, 18.06], [-1.86, 5.96, 18.33], [-0.35, 10.04, 18.72], [-3.45, 5.28, 18.86], [-4.63, 6.58, 19.2], [0.19, 11.39, 19.66], [-2.48, 13.57, 19.67], [-0.42, 1.43, 20.14], [-1.97, 3.44, 20.38], [-4.09, 7.5, 20.55], [-2.58, 12.3, 20.93], [-1.0, 11.55, 20.94], [-0.67, 8.73, 22.11], [0.91, 7.97, 22.12], [-1.32, 5.07, 22.51], [2.1, 9.14, 22.68], [-3.18, 3.44, 22.92], [-4.71, 6.77, 23.49], [-1.86, 8.91, 23.39], [-2.57, 13.69, 23.86], [-1.91, 7.33, 24.25], [-1.37, 10.24, 24.38], [-3.51, 6.69, 24.84], [-3.14, 5.02, 25.14], [-2.21, 12.9, 25.39], [-1.89, 11.22, 25.69], [-3.85, 7.62, 26.26], [-1.67, 2.83, 26.1], [-2.72, 4.21, 26.64], [1.97, 8.88, 26.8], [-0.65, 11.19, 27.01], [-6.04, 6.57, 27.42], [-1.94, 8.83, 28.09], [-2.03, 4.95, 28.04], [-0.57, 9.87, 28.13], [0.92, 9.02, 28.18], [1.9, 8.82, 48.56], [0.02, 3.04, 47.39], [0.01, 1.11, 46.07], [-1.83, 3.04, 46.07], [1.89, 8.82, 44.75], [0.02, 3.04, 43.67], [1.9, 8.82, 41.59], [0.02, 3.04, 40.51], [0.01, 1.11, 39.17], [-1.83, 3.04, 39.17], [1.9, 8.82, 37.84], [0.02, 3.04, 36.76], [1.9, 8.82, 34.67], [0.02, 3.09, 33.47], [-0.0, 1.18, 32.24], [-1.85, 3.01, 32.11], [1.85, 8.8, 30.87], [0.1, 2.94, 29.76], [-1.82, 4.97, 48.56], [0.04, 6.89, 47.39], [0.03, 4.96, 46.07], [-1.81, 6.89, 46.07], [-1.82, 4.97, 44.75], [0.04, 6.89, 43.67], [-1.82, 4.96, 41.59], [0.04, 6.89, 40.51], [0.03, 4.96, 39.17], [-1.8, 6.89, 39.17], [-1.82, 4.96, 37.84], [0.04, 6.89, 36.76], [-1.82, 4.96, 34.67], [0.05, 6.8, 33.44], [-0.01, 4.9, 32.07], [-1.85, 6.85, 32.25], [-1.86, 4.94, 30.5], [0.02, 6.84, 29.93], [-1.79, 8.82, 48.56], [0.06, 10.74, 47.39], [0.05, 8.82, 46.07], [-1.78, 10.74, 46.07], [-1.8, 8.82, 44.75], [0.06, 10.74, 43.67], [-1.79, 8.82, 41.59], [0.06, 10.74, 40.51], [0.05, 8.81, 39.17], [-1.78, 10.74, 39.17], [-1.79, 8.82, 37.84], [0.06, 10.74, 36.76], [-1.79, 8.82, 34.67], [0.11, 10.72, 33.63], [0.04, 8.79, 32.25], [-1.77, 10.71, 32.45], [-1.87, 8.72, 31.08], [-0.21, 10.81, 30.12], [-1.77, 12.67, 48.56], [-3.65, 6.89, 47.39], [-3.66, 4.96, 46.07], [-5.5, 6.89, 46.07], [-1.77, 12.67, 44.75], [-3.65, 6.89, 43.67], [-1.77, 12.67, 41.59], [-3.65, 6.89, 40.51], [-3.66, 4.96, 39.17], [-5.49, 6.89, 39.17], [-1.77, 12.67, 37.84], [-3.65, 6.89, 36.76], [-1.77, 12.67, 34.67], [-3.61, 6.88, 33.68], [-3.58, 4.93, 32.33], [-5.46, 6.95, 32.43], [-1.78, 12.72, 31.37], [-3.81, 6.75, 29.93], [-5.48, 8.82, 48.56], [-3.63, 10.74, 47.39], [-3.64, 8.82, 46.07], [-5.47, 10.74, 46.07], [-5.49, 8.82, 44.75], [-3.63, 10.74, 43.67], [-5.48, 8.82, 41.59], [-3.63, 10.74, 40.51], [-3.64, 8.81, 39.17], [-5.47, 10.74, 39.17], [-5.48, 8.82, 37.84], [-3.63, 10.74, 36.76], [-5.48, 8.82, 34.67], [-3.68, 10.76, 33.6], [-3.62, 8.77, 32.37], [-5.45, 10.71, 32.25], [-5.34, 8.86, 31.02], [-3.4, 10.78, 30.12], [1.87, 4.97, 48.56], [-3.61, 14.6, 47.39], [-3.62, 12.67, 46.07], [1.88, 6.89, 46.07], [1.87, 4.97, 44.75], [-3.61, 14.59, 43.67], [1.87, 4.96, 41.59], [-3.61, 14.59, 40.51], [-3.62, 12.67, 39.17], [1.88, 6.89, 39.17], [1.87, 4.96, 37.84], [-3.61, 14.59, 36.76], [1.87, 4.96, 34.67], [-3.66, 14.65, 33.56], [-3.72, 12.74, 32.3], [1.89, 6.96, 32.19], [2.14, 5.06, 30.22], [-3.43, 14.79, 30.08]], "relaxed_positions_A": [[-4.32, 13.74, 7.44], [-1.08, 5.31, 7.89], [-4.93, 9.68, 7.96], [0.19, 6.39, 8.1], [-6.88, 8.52, 8.21], [-2.83, 11.54, 8.77], [1.8, 6.12, 8.71], [-4.47, 10.73, 9.19], [1.73, 4.46, 9.46], [2.42, 7.38, 9.72], [0.19, 3.79, 10.12], [0.52, 2.11, 10.39], [-4.03, 10.1, 10.78], [-3.67, 8.4, 11.0], [-0.35, 4.8, 11.39], [-5.25, 7.73, 11.55], [-6.43, 9.02, 11.89], [0.19, 6.13, 12.35], [-2.49, 8.3, 12.36], [-4.02, 11.57, 12.83], [1.76, 5.87, 13.07], [-5.89, 9.94, 13.24], [2.96, 7.03, 13.62], [-1.0, 6.28, 13.63], [-0.67, 3.46, 14.8], [0.91, 2.7, 14.81], [2.42, 7.5, 15.2], [-5.24, 11.57, 15.37], [0.55, 5.87, 15.61], [-6.52, 9.14, 16.07], [-3.66, 11.32, 16.09], [-2.58, 8.42, 16.55], [-3.75, 9.73, 16.89], [-3.12, 12.67, 17.03], [-5.34, 9.05, 17.42], [0.55, 7.37, 17.69], [3.32, 7.64, 18.06], [-3.66, 13.66, 18.33], [-5.89, 10.04, 18.72], [2.08, 5.28, 18.86], [0.91, 6.58, 19.2], [-5.34, 11.39, 19.66], [-0.68, 5.87, 19.67], [-2.22, 9.14, 20.14], [-3.77, 11.14, 20.38], [1.45, 7.5, 20.55], [-0.78, 4.6, 20.93], [0.8, 3.84, 20.94], [-6.2, 8.73, 22.11], [-4.63, 7.97, 22.12], [-3.12, 12.77, 22.51], [-3.43, 9.14, 22.68], [-4.99, 11.14, 22.92], [0.84, 6.65, 23.31], [-0.06, 1.17, 23.38], [-0.76, 6.01, 23.82], [-3.75, 14.99, 24.2], [0.48, 2.53, 24.28], [1.99, 6.57, 24.69], [-4.92, 12.6, 24.93], [-0.37, 5.21, 25.3], [-0.08, 3.52, 25.55], [1.3, 7.64, 25.85], [-3.41, 10.57, 26.39], [-4.61, 11.96, 26.55], [-3.53, 8.99, 27.29], [1.13, 3.44, 26.86], [-0.63, 6.74, 27.19], [-0.11, 0.9, 27.3], [-4.24, 13.04, 27.78], [0.96, 2.08, 27.89], [-4.93, 9.01, 28.37], [-2.52, 6.04, 7.44], [-2.88, 13.02, 7.89], [0.61, 9.68, 7.96], [-5.34, 6.39, 8.1], [-1.35, 8.52, 8.21], [-1.03, 3.84, 8.77], [-3.74, 6.12, 8.71], [-2.67, 3.03, 9.19], [-3.8, 4.46, 9.46], [-3.11, 7.38, 9.72], [-1.61, 11.49, 10.12], [-1.28, 9.82, 10.39], [-2.23, 2.39, 10.78], [1.87, 8.4, 11.0], [-2.15, 12.51, 11.39], [0.28, 7.73, 11.55], [-0.9, 9.02, 11.89], [-5.34, 6.13, 12.35], [3.05, 8.3, 12.36], [-2.22, 3.87, 12.83], [-3.77, 5.87, 13.07], [-0.35, 9.94, 13.24], [-2.58, 7.03, 13.62], [-2.8, 13.98, 13.63], [-2.47, 11.16, 14.8], [-0.89, 10.41, 14.81], [-3.12, 7.5, 15.2], [-3.43, 3.87, 15.37], [-4.99, 5.87, 15.61], [-0.99, 9.14, 16.07], [-1.86, 3.62, 16.09], [2.96, 8.42, 16.55], [1.78, 9.73, 16.89], [-1.32, 4.96, 17.03], [0.19, 9.05, 17.42], [-4.99, 7.37, 17.69], [-2.22, 7.64, 18.06], [-1.86, 5.96, 18.33], [-0.35, 10.04, 18.72], [-3.45, 5.28, 18.86], [-4.63, 6.58, 19.2], [0.19, 11.39, 19.66], [-2.48, 13.57, 19.67], [-0.42, 1.43, 20.14], [-1.97, 3.44, 20.38], [-4.09, 7.5, 20.55], [-2.58, 12.3, 20.93], [-1.0, 11.55, 20.94], [-0.67, 8.73, 22.11], [0.91, 7.97, 22.12], [-1.32, 5.07, 22.51], [2.1, 9.14, 22.68], [-3.18, 3.44, 22.92], [-4.7, 6.76, 23.47], [-1.86, 8.9, 23.4], [-2.57, 13.68, 23.87], [-1.92, 7.32, 24.24], [-1.34, 10.24, 24.37], [-3.51, 6.67, 24.83], [-3.11, 5.01, 25.13], [-2.18, 12.9, 25.37], [-1.87, 11.22, 25.69], [-3.86, 7.62, 26.24], [-1.65, 2.85, 26.12], [-2.71, 4.22, 26.65], [1.99, 8.89, 26.82], [-0.63, 11.17, 26.99], [-6.05, 6.6, 27.44], [-1.96, 8.83, 28.11], [-2.04, 4.95, 28.06], [-0.58, 9.86, 28.13], [0.9, 9.0, 28.18], [1.85, 8.83, 48.63], [-0.03, 3.05, 47.47], [-0.04, 1.12, 46.14], [-1.87, 3.05, 46.14], [1.85, 8.82, 44.82], [-0.03, 3.04, 43.74], [1.85, 8.82, 41.66], [-0.03, 3.04, 40.58], [-0.04, 1.12, 39.24], [-1.87, 3.04, 39.24], [1.85, 8.82, 37.91], [-0.03, 3.04, 36.83], [1.85, 8.82, 34.74], [-0.05, 3.07, 33.58], [-0.04, 1.18, 32.31], [-1.88, 3.02, 32.15], [1.83, 8.78, 30.92], [0.08, 2.95, 29.8], [-1.86, 4.97, 48.63], [-0.01, 6.9, 47.47], [-0.02, 4.97, 46.14], [-1.85, 6.9, 46.14], [-1.86, 4.97, 44.82], [-0.01, 6.9, 43.74], [-1.86, 4.97, 41.66], [-0.01, 6.9, 40.58], [-0.02, 4.97, 39.24], [-1.85, 6.9, 39.24], [-1.86, 4.97, 37.91], [-0.01, 6.9, 36.83], [-1.86, 4.97, 34.74], [-0.03, 6.85, 33.58], [-0.02, 4.91, 32.21], [-1.89, 6.88, 32.29], [-1.92, 4.95, 30.47], [0.03, 6.8, 30.01], [-1.84, 8.83, 48.63], [0.02, 10.75, 47.47], [0.0, 8.82, 46.14], [-1.83, 10.75, 46.14], [-1.84, 8.82, 44.82], [0.01, 10.75, 43.74], [-1.84, 8.82, 41.66], [0.02, 10.75, 40.58], [0.0, 8.82, 39.24], [-1.83, 10.75, 39.24], [-1.84, 8.82, 37.91], [0.01, 10.75, 36.83], [-1.84, 8.82, 34.74], [0.05, 10.73, 33.66], [-0.01, 8.8, 32.28], [-1.83, 10.71, 32.47], [-1.94, 8.75, 31.08], [-0.26, 10.81, 30.12], [-1.82, 12.68, 48.63], [-3.69, 6.9, 47.47], [-3.71, 4.97, 46.14], [-5.54, 6.9, 46.14], [-1.82, 12.68, 44.82], [-3.7, 6.9, 43.74], [-1.82, 12.67, 41.66], [-3.7, 6.9, 40.58], [-3.71, 4.97, 39.24], [-5.54, 6.9, 39.24], [-1.82, 12.67, 37.91], [-3.7, 6.9, 36.83], [-1.82, 12.67, 34.74], [-3.66, 6.87, 33.71], [-3.64, 4.93, 32.35], [-5.52, 6.95, 32.47], [-1.86, 12.73, 31.36], [-3.87, 6.76, 29.94], [-5.53, 8.83, 48.63], [-3.67, 10.75, 47.47], [-3.69, 8.82, 46.14], [-5.52, 10.75, 46.14], [-5.53, 8.82, 44.82], [-3.67, 10.75, 43.74], [-5.53, 8.82, 41.66], [-3.67, 10.75, 40.58], [-3.69, 8.82, 39.24], [-5.52, 10.75, 39.24], [-5.53, 8.82, 37.91], [-3.67, 10.75, 36.83], [-5.53, 8.82, 34.74], [-3.69, 10.74, 33.73], [-3.68, 8.79, 32.39], [-5.51, 10.76, 32.32], [-5.43, 8.83, 31.04], [-3.53, 10.89, 30.12], [1.83, 4.97, 48.63], [-3.65, 14.6, 47.47], [-3.67, 12.68, 46.14], [1.84, 6.9, 46.14], [1.83, 4.97, 44.82], [-3.65, 14.6, 43.74], [1.83, 4.97, 41.66], [-3.65, 14.6, 40.58], [-3.66, 12.67, 39.24], [1.84, 6.9, 39.24], [1.83, 4.97, 37.91], [-3.65, 14.6, 36.83], [1.83, 4.97, 34.74], [-3.67, 14.66, 33.71], [-3.72, 12.73, 32.48], [1.84, 6.91, 32.33], [1.93, 5.0, 30.99], [-3.55, 14.68, 30.14]], "largest_force_eV_per_A": 0.064}, "run_times": ["structure search with the learned potential PET-MAD and D3 (252 atoms): 589 s on 16 vCPUs (AMD EPYC).", "r²SCAN+rVV10 potentials and edges of a bulk crystal in our DFT code, 2 runs (6 to 24 atoms): 4 to 6 s each on 16 vCPUs (AMD EPYC).", "HSE06 band edges of a bulk crystal in our DFT code, 2 runs (6 to 24 atoms): 6 to 15 s each on 16 vCPUs (AMD EPYC).", "r²SCAN+rVV10 relaxation of a slab in our DFT code, 3 runs (108 to 252 atoms): 53 to 1,053 s each on 16 vCPUs (AMD EPYC, Intel Xeon).", "r²SCAN+rVV10 single point of a slab in our DFT code, 3 runs (108 to 252 atoms): 59 to 287 s each on 16 vCPUs (AMD EPYC)."]}